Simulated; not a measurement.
{"formula": "RbLiSi2O5", "space_group": "P2_1", "property": "orbital make-up of the electronic states", "method": {"name": "r²SCAN, with Löwdin's projections of the states", "program": "our DFT code", "known_error": "In our tests on 61 crystals, our DFT code and VASP agreed within 0.05 eV on a centre and 1 point on a share nine times in ten, but another choice of orbitals often changes a share by 10 to 60% of itself, and typically moves a centre by 0.1 eV, or by 0.3 for an early metal's d and 0.7 for a metal's p."}, "notes": ["Our DFT code projects the states on free atoms' orbitals, made orthogonal by Löwdin's method, and our own script averages over energy, so counts and shares are approximate.", "A shell's centre is the mean energy of the middle 80% of its filled states, over all its element's atoms, and its marks are the means around their 10% and 90% points. Its count includes its share of the bonds, so a formally empty shell has one too.", "What a shell has below the lowest energy that is counted, as in the 2s bands of N, O and F, is left out, so its count can be short.", "Energies are from the valence-band top, and states are counted down to −12 eV, or −17 for Rb 4p. A shell may have gaps between its marks, so its centre is a mean and needn't be a level. Weight in a distant band can pull a mark far out, and the centre too.", "The shares of the highest filled and the lowest empty state are means over any states that are degenerate with them. Those within 0.3 eV can differ, since a flatter band nearby can outweigh that state.", "These states are calculated without spin–orbit coupling, which would split Rb 4p.", "The remaining notes are on the crystal's structure and ground state.", "The gap in r²SCAN is typically 20 to 30% too narrow, by our tests."], "caution": "Some of these results are doubtful; see the notes after them.", "structure": {"cell": {"a": 6.086, "b": 4.861, "c": 8.263, "beta": 94.45}, "sites": [["Rb", "2a", 0.0382, 0, 0.1834], ["Li", "2a", 0.1293, 0.9947, 0.5908], ["Si", "2a", 0.3702, 0.4743, 0.4356], ["Si", "2a", 0.4445, 0.0515, 0.8915], ["O", "2a", 0.1492, 0.3481, 0.4895], ["O", "2a", 0.2009, 0.9946, 0.8205], ["O", "2a", 0.3675, 0.4887, 0.2373], ["O", "2a", 0.4086, 0.7948, 0.5002], ["O", "2a", 0.48, 0.3759, 0.944]], "relaxed_in": "r²SCAN", "starting_structure": "a guess, made by putting other elements into another crystal's structure, and relaxing or resizing it with learned potentials"}, "values": {"filled_shells": {"Rb 4p": {"electrons_per_atom": 6.0, "centre_eV": -8.48, "lower_mark_eV": -8.7, "upper_mark_eV": -8.3}, "Si 3p": {"electrons_per_atom": 0.9, "centre_eV": -4.51, "lower_mark_eV": -7.4, "upper_mark_eV": -1.3}, "O 2p": {"electrons_per_atom": 5.2, "centre_eV": -2.52, "lower_mark_eV": -6.5, "upper_mark_eV": -0.4}}, "shares_within_0.3_eV_of_the_valence_band_top_percent": {"O 2p": 95, "Si 3p": 2, "the rest": 3}, "shares_within_0.3_eV_of_the_conduction_band_bottom_percent": {"O 2p": 2, "Si 3p": 1, "the rest": 96}, "shares_of_the_highest_filled_state_percent": {"O 2p": 96, "Si 3p": 2, "the rest": 3}, "shares_of_the_lowest_empty_state_percent": {"O 2p": 1, "Si 3p": 1, "the rest": 99}}, "ground_state": {"method": "r²SCAN", "program": "our DFT code", "energy_above_hull_meV_per_atom": 0, "magnetic_order": "none"}, "notes_on_the_results": {"notes": ["The highest energy at which Rb 4p holds most of the states is −8.26 eV, with no empty range between that and the next filled states.", "The rest of the states lies in shells that aren't named, such as most elements' outer s, or in no orbital, as between the atoms. At the conduction-band bottom it is so large that the named shells are a poor description. Most metals' empty p shells aren't projected on, so their neighbours' counts and shares take in part of that weight."]}, "run_times": {"this_property": ["Our DFT code, r²SCAN single point with density of states (18 atoms, 60 k-points, 756-point k-mesh for the density of states): 35 s on 16 vCPUs (AMD EPYC)."]}}